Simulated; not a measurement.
{"material": "P-4m2 InGaAs₂(001) [zincblende (100)] on C2/m Al₂O₃(100)", "family": "junctions of semiconductors and insulators", "design": {"substrate": "Al2O3 C2/m", "film": "InGaAs2", "fit": 1}, "method": "One abrupt interface between two stoichiometric slabs in vacuum, at 0 K, with the film strained to the substrate. Indices are on the axes of each space group's standard setting. Each crystal was relaxed beforehand in r²SCAN+rVV10 in VASP. The learned potential PET-MAD ranked its faces and endings, and with D3 chose the arrangement, and but for magnetic metals and some other magnets set the film's thinning and inner displacements and each slab's far face, which DFT holds as they are. r²SCAN+rVV10 in our DFT code (PAW, 480 eV, dipole correction) relaxed up to 6 Å on each side of the interface, and the same atoms of each slab alone, for up to three pairs of endings. The values are those of the pair with the highest work of separation less the cost of its two cuts, which is the potential's less what the bare slabs gain in DFT. Band edges are those of the unstrained bulk crystals in HSE06, plus any spin–orbit shift from r²SCAN in VASP, lined up by the atoms' potentials in each slab's middle, and followed to the interface along any field there.", "check_against_measurements": {"summary": "The valence offsets were compared with published measurements on 103 pairs, whatever face was measured, and the conduction offsets on 40, many of them derived from measured gaps. They were 0.91 and 0.93 eV off (root mean square). Half of the valence offsets were within 0.38 eV, but 19 missed by over 1 eV, and the worst by 3.9 eV. Sorted afterwards, those with a face that is said to be made neutral by a partly filled plane, or with a warning of a field, did no better than predicting no change, and those with a gap of over 6 eV were about 1.2 eV off. The work and the dipole are unchecked. About a fifth of the library was added after this comparison: most of its magnets, ordered alloys and semimetals, every crystal of over 24 atoms, and those with Pr, Nd or a noble gas.", "properties": {"valence offset": {"bar": "missed, with a mean error in a change of 0.92 eV, against a bar of 0.35 and 1.76 for predicting no change", "least_change_taken_as_resolved": "0.95 eV"}, "conduction offset": {"bar": "missed, with a mean error in a change of 0.70 eV, against a bar of 0.35 and 1.42 for predicting no change", "least_change_taken_as_resolved": "0.95 eV"}}}, "warnings": ["Under this face, InGaAs₂'s ordered cell has planes with unlike shares of In and Ga, where a random alloy's are alike. So its bare levels and the values belong to this ordering and ending, and needn't be the alloy's.", "InGaAs₂ is a small ordered cell, which stands for a crystal whose mixed atoms are usually disordered. Its gap and band edges may differ from a random one's by a few tenths of an eV.", "Nothing tests how far the two crystals would react in time, or whether this interface could be grown. Other faces, endings or oxygen contents can give very different values."], "caution": "Some of these results are doubtful; see the notes after them.", "substrate": {"formula": "Al2O3", "space_group": "C2/m", "lattice_lengths_A": [11.754, 2.903, 5.61], "face": "(100)", "cells_in_the_ending": 1, "outer_planes_before_relaxing": "AlO₂, Al at 0.9 Å, O₂ at 2.0 Å", "on_the_relaxed_bare_face": "each element's outermost atom lies at a depth of 0.0 Å for O and 0.3 Å for Al", "hse06_gap_eV": 6.64, "r2scan_rvv10_gap_without_spin_orbit_coupling_eV": 5.57, "spin_orbit_coupling_included": false, "bare_ionisation_energy_eV": 7.94, "bare_electron_affinity_eV": 1.3}, "film": {"formula": "InGaAs2", "space_group": "P-4m2", "lattice_lengths_A": [4.129, 4.129, 5.929], "face": "(001)", "cells_in_the_ending": 2, "outer_planes_before_relaxing": "Ga, As₂ at 1.4 Å, In₂ at 3.0 Å", "on_the_relaxed_bare_face": "each element's outermost atom lies at a depth of 0.0 Å for Ga, 0.1 Å for As and 1.8 Å for In", "note": "The lattice lengths are the unstrained crystal's, and the bare levels the strained film's.", "hse06_gap_eV": 0.56, "r2scan_rvv10_gap_without_spin_orbit_coupling_eV": 0.33, "spin_orbit_coupling_included": true, "bare_ionisation_energy_eV": 4.79, "bare_electron_affinity_eV": 4.23}, "fit": "2 cells of InGaAs₂(001) on 2 of Al₂O₃(100), with [110] along [001], in 32.6 Å² and 112 atoms; the film is strained by −0.6% and −3.9% in the plane and +2.3% along its normal", "values": {"valence_offset_eV": 4.06, "conduction_offset_eV": -2.02, "work_of_separation_J_per_m2": 0.47, "shortest_distance_across_A": 2.16, "interface_dipole_eV": 0.91, "alignment": "straddling (type I), with the lower conduction edge in InGaAs₂ and the higher valence edge in InGaAs₂"}, "standard_errors": {"work_of_separation_J_per_m2": 0.01, "valence_offset_eV": 0.01, "conduction_offset_eV": 0.01, "interface_dipole_eV": 0.2, "shortest_distance_across_A": 0.14}, "definitions": {"valence_offset_eV": "The film's valence edge less the substrate's.", "conduction_offset_eV": "The film's conduction edge less the substrate's.", "work_of_separation_J_per_m2": "The energy to part the interface into two relaxed slabs, with the film still strained.", "shortest_distance_across_A": "The shortest distance between an atom of the substrate and one of the film.", "interface_dipole_eV": "How far joining raises the film's levels against the substrate's, from where a common vacuum level puts them.", "standard_errors": "Rough allowances for tied endings, a field in a slab, charge in r²SCAN's bands or a semimetal's gap on the k-mesh. They aren't statistical, and leave out the method's own error."}, "search": ["the learned potential PET-MAD, with D3's dispersion, relaxed 32 placings of 2 pairs of endings, and has a work of separation of 0.48 J/m² for this one", "Al₂O₃ ends, before relaxing and in one cell of its face, in AlO₂, Al at 0.9 Å, O₂ at 2.0 Å", "InGaAs₂(001) is made neutral by a partly filled outer plane, and ends, before relaxing and in 2 cells of its face, in Ga, As₂ at 1.4 Å, In₂ at 3.0 Å", "InGaAs₂'s indices are on its ordered cell's axes, and its (001) is the (100) face of its parent zincblende"], "other_endings": ["in the same DFT with InGaAs₂ ending in In, As₂ at 1.6 Å, Ga₂ at 3.0 Å, which ranks 0.01 J/m² behind: valence offset +4.04 eV, conduction offset −2.04 eV, dipole +0.52 eV and work of separation 0.49 J/m², with a bare ionisation energy of 4.41 eV for InGaAs₂ and In–O nearest across (its joined cell's furthest atom, of In, moved 1.07 Å)", "another pair of endings ties with the first, in this ranking or in the potential's alone, so its values could have come first"], "bonding": "shortest distance across 2.16 Å (Ga–O, the film's atom first); contacts within 1.17 times their covalent radii and 0.7 Å of both atoms' shortest: Ga–O 3.1 per nm² at 2.16 Å", "structure": {"cell_A": [[0.0, 5.61, 0.0], [-5.806, 0.0, 0.0], [0.0, 0.0, 60.48]], "symbols": "O O Al Al O O Al Al O O O O Al Al O O Al Al O O O O Al Al O O Al Al O O O O Al Al O O Al Al O O O O Al Al O O Al Al O O O O Al Al O O Al Al O O O O Al Al O O Al Al O O O O Al Al O O Al Al O O Ga As As In In As As Ga Ga As As In In As As Ga Ga As As In In As As Ga Ga As As In In As As Ga", "substrate_atoms": 80, "positions_from_the_learned_potential_A": [[-1.45, 1.14, 7.56], [-1.45, 4.31, 7.59], [-2.9, 5.53, 7.82], [-1.45, 2.72, 8.4], [-2.9, 2.7, 9.42], [-2.9, 5.56, 9.64], [-1.45, 5.52, 10.61], [-2.9, 2.8, 11.3], [-1.45, 3.97, 11.39], [-1.45, 1.45, 11.5], [-2.9, 2.64, 13.24], [-0.0, 0.11, 13.37], [-1.45, 1.28, 13.41], [-2.9, 4.16, 14.18], [-1.45, 4.11, 15.16], [-1.45, 1.41, 15.27], [-2.9, 1.36, 16.25], [-1.45, 4.23, 17.02], [-2.9, 5.41, 17.06], [-0.0, 2.88, 17.19], [-1.45, 4.06, 18.95], [-1.45, 1.53, 19.07], [-2.9, 2.71, 19.12], [-1.45, 5.59, 19.88], [-2.9, 5.54, 20.87], [-2.9, 2.83, 20.97], [-1.45, 2.78, 21.96], [-2.9, 0.05, 22.72], [-1.45, 1.23, 22.77], [-1.45, 4.31, 22.89], [-2.9, 5.49, 24.66], [-0.0, 2.97, 24.78], [-1.45, 4.15, 24.82], [-2.88, 1.41, 25.56], [-1.44, 1.36, 26.57], [-1.44, 4.26, 26.72], [-5.79, 4.17, 27.69], [-1.5, 1.46, 28.44], [-5.79, 2.59, 28.51], [-5.77, 0.09, 28.7], [-4.35, 1.14, 7.56], [-4.35, 4.31, 7.59], [-5.81, 5.53, 7.82], [-4.35, 2.72, 8.4], [-5.81, 2.7, 9.42], [-5.8, 5.56, 9.64], [-4.35, 5.52, 10.61], [-5.8, 2.8, 11.3], [-4.35, 3.97, 11.39], [-4.35, 1.45, 11.5], [-5.81, 2.64, 13.24], [-2.9, 0.11, 13.37], [-4.35, 1.28, 13.41], [0.0, 4.16, 14.18], [-4.35, 4.11, 15.16], [-4.35, 1.41, 15.27], [0.0, 1.36, 16.25], [-4.35, 4.23, 17.02], [0.0, 5.41, 17.06], [-2.9, 2.88, 17.19], [-4.35, 4.06, 18.95], [-4.35, 1.53, 19.07], [0.0, 2.71, 19.12], [-4.35, 5.59, 19.88], [0.0, 5.54, 20.87], [0.0, 2.83, 20.97], [-4.35, 2.78, 21.96], [0.0, 0.05, 22.72], [-4.35, 1.23, 22.77], [-4.35, 4.31, 22.89], [-0.01, 5.48, 24.65], [-2.89, 2.97, 24.79], [-4.35, 4.14, 24.81], [-0.02, 1.41, 25.54], [-4.37, 1.36, 26.5], [-4.36, 4.26, 26.7], [-2.91, 4.26, 27.7], [-4.31, 1.45, 28.29], [-2.92, 2.67, 28.47], [-2.93, 0.21, 28.55], [-2.9, 2.66, 52.92], [-1.27, 4.26, 52.87], [-4.54, 1.05, 52.86], [-5.81, 2.66, 51.16], [-2.9, 5.47, 51.13], [-1.44, 1.26, 49.48], [-4.36, 4.05, 49.48], [-2.9, 2.66, 48.1], [-5.8, 5.46, 48.1], [-1.45, 4.06, 46.7], [-4.35, 1.26, 46.7], [-5.8, 2.66, 45.06], [-2.9, 5.46, 45.06], [-1.45, 1.26, 43.42], [-4.35, 4.06, 43.42], [-2.9, 2.66, 42.03], [-5.8, 5.46, 42.03], [-1.45, 4.06, 40.63], [-4.35, 1.26, 40.63], [-5.8, 2.66, 39.0], [-2.9, 5.46, 39.0], [-1.45, 1.26, 37.36], [-4.35, 4.06, 37.36], [-2.9, 2.66, 35.96], [-5.8, 5.46, 35.96], [-1.46, 4.08, 34.58], [-4.35, 1.25, 34.59], [-5.79, 2.68, 32.96], [-2.92, 5.46, 32.9], [-1.58, 1.43, 31.27], [-4.13, 3.79, 31.28], [-5.76, 5.4, 30.77]], "relaxed_positions_A": [[-1.45, 1.14, 7.56], [-1.45, 4.31, 7.59], [-2.9, 5.53, 7.82], [-1.45, 2.72, 8.4], [-2.9, 2.7, 9.42], [-2.9, 5.56, 9.64], [-1.45, 5.52, 10.61], [-2.9, 2.8, 11.3], [-1.45, 3.97, 11.39], [-1.45, 1.45, 11.5], [-2.9, 2.64, 13.24], [0.0, 0.11, 13.37], [-1.45, 1.28, 13.41], [-2.9, 4.16, 14.18], [-1.45, 4.11, 15.16], [-1.45, 1.41, 15.27], [-2.9, 1.36, 16.25], [-1.45, 4.23, 17.02], [-2.9, 5.41, 17.06], [0.0, 2.88, 17.19], [-1.45, 4.06, 18.95], [-1.45, 1.53, 19.07], [-2.9, 2.71, 19.12], [-1.45, 5.59, 19.88], [-2.9, 5.54, 20.87], [-2.9, 2.83, 20.97], [-1.45, 2.78, 21.96], [-2.9, 0.05, 22.72], [-1.45, 1.23, 22.77], [-1.45, 4.31, 22.89], [-2.9, 5.49, 24.65], [-0.0, 2.97, 24.77], [-1.45, 4.15, 24.84], [-2.89, 1.41, 25.58], [-1.44, 1.36, 26.57], [-1.44, 4.26, 26.72], [-5.8, 4.18, 27.71], [-1.49, 1.45, 28.45], [-5.79, 2.6, 28.51], [-5.77, 0.11, 28.69], [-4.35, 1.14, 7.56], [-4.35, 4.31, 7.59], [-5.81, 5.53, 7.82], [-4.35, 2.72, 8.4], [-5.81, 2.7, 9.42], [-5.8, 5.56, 9.64], [-4.35, 5.52, 10.61], [-5.8, 2.8, 11.3], [-4.35, 3.97, 11.39], [-4.35, 1.45, 11.5], [-5.81, 2.64, 13.24], [-2.9, 0.11, 13.37], [-4.35, 1.28, 13.41], [0.0, 4.16, 14.18], [-4.35, 4.11, 15.16], [-4.35, 1.41, 15.27], [0.0, 1.36, 16.25], [-4.35, 4.23, 17.02], [0.0, 5.41, 17.06], [-2.9, 2.88, 17.19], [-4.35, 4.06, 18.95], [-4.35, 1.53, 19.07], [0.0, 2.71, 19.12], [-4.35, 5.59, 19.88], [0.0, 5.54, 20.87], [0.0, 2.83, 20.97], [-4.35, 2.78, 21.96], [0.0, 0.05, 22.72], [-4.35, 1.23, 22.77], [-4.35, 4.31, 22.89], [-0.0, 5.49, 24.64], [-2.9, 2.97, 24.79], [-4.35, 4.14, 24.83], [-0.02, 1.41, 25.55], [-4.37, 1.36, 26.51], [-4.36, 4.26, 26.7], [-2.91, 4.26, 27.7], [-4.32, 1.45, 28.3], [-2.92, 2.67, 28.47], [-2.93, 0.21, 28.55], [-2.9, 2.66, 52.95], [-1.27, 4.27, 52.9], [-4.54, 1.06, 52.9], [-5.81, 2.67, 51.19], [-2.91, 5.47, 51.16], [-1.45, 1.27, 49.52], [-4.36, 4.06, 49.52], [-2.9, 2.66, 48.13], [-5.81, 5.47, 48.13], [-1.45, 4.07, 46.74], [-4.35, 1.26, 46.74], [-5.81, 2.66, 45.1], [-2.9, 5.47, 45.1], [-1.45, 1.26, 43.46], [-4.35, 4.07, 43.46], [-2.9, 2.66, 42.06], [-5.81, 5.47, 42.06], [-1.45, 4.07, 40.67], [-4.35, 1.26, 40.67], [-5.81, 2.66, 39.03], [-2.9, 5.47, 39.03], [-1.45, 1.26, 37.39], [-4.35, 4.07, 37.39], [-2.9, 2.66, 36.0], [-5.81, 5.47, 36.0], [-1.46, 4.08, 34.61], [-4.36, 1.26, 34.61], [-5.79, 2.69, 33.0], [-2.93, 5.46, 32.95], [-1.57, 1.41, 31.29], [-4.14, 3.82, 31.28], [-5.76, 5.4, 30.82]], "largest_force_eV_per_A": 0.044}, "notes_on_the_results": {"known_limit": "Our DFT code often warns that a k-mesh, which is shifted off Γ, lacks the crystal's symmetry. For 107 bulk crystals with that warning, the HSE06 gaps were within 0.1 eV of VASP's. Its effect on the slabs is untested. ", "warnings": ["InGaAs₂'s bare levels, and so the dipole, are those of its partly filled plane, and may be far from a real surface's. So may the line-up, where the crystals hardly bond.", "Alone, the slab of InGaAs₂ has rearranged, moving an atom of Ga by 1.2 Å, much as in the joined cell. Its bare levels are that slab's, and the work is measured against it."]}, "run_times": ["structure search with the learned potential PET-MAD and D3 (112 atoms): 245 s on 16 vCPUs (Intel Xeon).", "r²SCAN+rVV10 potentials and edges of a bulk crystal in our DFT code, 2 runs (4 to 10 atoms): 5 to 6 s each on 16 vCPUs (AMD EPYC, Intel Xeon).", "HSE06 band edges of a bulk crystal in our DFT code, 2 runs (4 to 10 atoms): 7 to 27 s each on 16 vCPUs (AMD EPYC, Intel Xeon).", "r²SCAN+rVV10 relaxation of a slab in our DFT code, 5 runs (32 to 112 atoms): 52 to 628 s each on 16 vCPUs (AMD EPYC, Intel Xeon).", "r²SCAN+rVV10 single point of a slab in our DFT code, 5 runs (32 to 112 atoms): 18 to 184 s each on 16 vCPUs (AMD EPYC, Intel Xeon)."]}